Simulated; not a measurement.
{"series": "Adsorption of the radicals CH3, NH2, OH and F on Mo(110), with half a layer of O in threefold hollows (2×1)", "what_changes": "the element", "about": "These values are gathered from the members' own records, and the series may have further members that aren't given here. A pair of members is compared in the methods that have both. The methods disagree on it if two put it in opposite orders, each by more than any stated margin, and it's otherwise too close to tell if one is within that margin. Signs are counted likewise. A percentage is null where the mean size is within the margin. Agreement between methods doesn't show that they're right.", "quantities": [{"quantity": "adsorption energy, in eV", "methods_and_checks": ["Plane-wave PAW DFT, with one adsorbate in a periodic slab's cell. A learned potential proposed the poses, r²SCAN+rVV10 relaxed the best, and the other functionals took its lowest structure, which they relaxed again on metals and left as it was elsewhere, so another form may be lower in them. Each value is for the lowest structure found in which the adsorbate stays whole, counted from the clean slab and the free adsorbate, and is negative for binding. A member that reacted in every start, or in effect in its lowest structure, is missing. Reactions weren't searched for and no barrier was calculated, so a member with no remark on a lower product may be only metastable too. Members can also differ in their cell, as each one's coverage shows, and unlike surfaces in their slab's thickness and in how fully they're ended."], "members": [{"member": "NH2", "note": "0.9 per nm²; N bonded to the surface's Mo at 2.17 Å; its class is unchecked against measurements", "r²SCAN+rVV10": -3.53, "rev-vdW-DF2": -3.56, "vdW-DF2": -3.0, "RPBE": -2.85}, {"member": "OH", "note": "0.9 per nm²; O bonded to the surface's Mo at 2.10 Å; its class is unchecked against measurements", "r²SCAN+rVV10": -4.28, "rev-vdW-DF2": -4.28, "vdW-DF2": -3.79, "RPBE": -3.58}, {"member": "F", "note": "0.9 per nm²; F bonded to the surface's Mo at 2.10 Å; its class is unchecked against measurements", "r²SCAN+rVV10": -4.9, "rev-vdW-DF2": -4.92, "vdW-DF2": -4.62, "RPBE": -4.37}], "agreement": {"margin": 0.05, "all methods": {"on_each_member's_sign": {"agree": 3, "disagree": 0}, "on_each_pair's_order": {"agree": 3, "disagree": 0}}, "rev-vdW-DF2 against r²SCAN+rVV10": {"on_each_member's_sign": {"agree": 3, "disagree": 0}, "on_each_pair's_order": {"agree": 3, "disagree": 0}, "mean_difference": -0.0167, "mean_absolute_difference_as_percent_of_the_mean_size": 0.4, "mean_absolute_difference_in_changes_between_members_as_percent_of_their_mean_size": 2.2}, "vdW-DF2 against r²SCAN+rVV10": {"on_each_member's_sign": {"agree": 3, "disagree": 0}, "on_each_pair's_order": {"agree": 3, "disagree": 0}, "mean_difference": 0.433, "mean_absolute_difference_as_percent_of_the_mean_size": 10.2, "mean_absolute_difference_in_changes_between_members_as_percent_of_their_mean_size": 18.2}, "RPBE against r²SCAN+rVV10": {"on_each_member's_sign": {"agree": 3, "disagree": 0}, "on_each_pair's_order": {"agree": 3, "disagree": 0}, "mean_difference": 0.637, "mean_absolute_difference_as_percent_of_the_mean_size": 15.0, "mean_absolute_difference_in_changes_between_members_as_percent_of_their_mean_size": 12.4}}}]}